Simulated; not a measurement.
{"material": "P6₃/mmc Ta₂AlC(0001) on Fm-3m MgO(100)", "family": "metals on semiconductors and insulators", "design": {"substrate": "MgO", "film": "Ta2AlC", "fit": 1}, "method": "One abrupt interface between two stoichiometric slabs in vacuum, at 0 K, with the film strained to the substrate. Indices are on the axes of each space group's standard setting. Each crystal was relaxed beforehand in r²SCAN+rVV10 in VASP. The learned potential PET-MAD ranked its faces and endings, and with D3 chose the arrangement, and but for magnetic metals and some other magnets set the film's thinning and inner displacements and each slab's far face, which DFT holds as they are. r²SCAN+rVV10 in our DFT code (PAW, 480 eV, dipole correction) relaxed up to 6 Å on each side of the interface, and the same atoms of each slab alone, for up to three pairs of endings. The values are those of the pair with the highest work of separation less the cost of its two cuts, which is the potential's less what the bare slabs gain in DFT. Band edges are those of the unstrained bulk crystals in HSE06, plus any spin–orbit shift from r²SCAN in VASP, lined up by the atoms' potentials in each slab's middle, and followed to the interface along any field there.", "check_against_measurements": {"summary": "The barriers were compared with published measurements on 249 pairs, whatever face was measured and with a pair's two barriers related by its measured gap, and were 0.45 eV off for electrons and 0.53 for holes (root mean square), with the largest misses on wide gaps. Their differences between two substrates under one metal beat predicting none, though for electrons only narrowly without the gaps of over 5 eV, but those between two metals on one substrate didn't: they were 0.44 eV off against 0.38, though 70% of those measured at 0.2 eV or more had the right sign. The works were compared with those of 62 pairs, mostly from liquid drops on ceramics or glass and then raised by 28% (the median by which the solid metals' calculated surface energies exceed their liquids' measured surface tensions), and were 0.76 J/m² too high on average, most of all on nitrides, SiC and diamond, and their differences were worse than predicting none (1.04 against 0.54 J/m²). The dipole is unchecked. Where two metals' barriers were calculated to differ by 0.65 eV or more, the measured difference was typically a third of that, so a ranking of metals is the calculation's, and may not hold in real contacts. The 25 electron barriers that were calculated at 0.6 eV or less, with 1.5 eV or more for holes, were 0.5 eV too low on average. About a fifth of the library was added after this comparison: most of its magnets, ordered alloys and semimetals, every crystal of over 24 atoms, and those with Pr, Nd or a noble gas. Eleven electron barriers with those metals, seven of them Cr's, were then 0.77 eV off, or 0.43 without Cr on BN, which was 2.2 eV too low. Three more were stopped unfinished.", "properties": {"electron barrier": {"bar": "missed, with an error in a change of substrate of 0.63 eV, against a bar of 0.40 and 1.31 for predicting no change", "least_change_taken_as_resolved": "0.65 eV"}, "hole barrier": {"bar": "missed, with an error in a change of substrate of 0.80 eV, against a bar of 0.40 and 1.71 for predicting no change", "least_change_taken_as_resolved": "0.8 eV"}}, "failed": {"a barrier's change between two metals on one substrate": "an error of 0.44 eV, against a bar of 0.40 and 0.38 for predicting no change", "work of separation": "an error in a change of 1.04 J/m², against a bar of 0.45 and 0.54 for predicting no change"}}, "known_limit": "Against measurements of liquid metals on crystals with a gap, this method's works of separation did worse than predicting no change. They are those of ideal, clean faces, and can be many times the measured ones, above all on diamond, SiC and nitrides. Our DFT code often warns that a k-mesh, which is shifted off Γ, lacks the crystal's symmetry. For 107 bulk crystals with that warning, the HSE06 gaps were within 0.1 eV of VASP's. Its effect on the slabs is untested.", "warnings": ["Nothing tests how far the two crystals would react in time, or whether this interface could be grown. Other faces, endings or oxygen contents can give very different values."], "substrate": {"formula": "MgO", "space_group": "Fm-3m", "lattice_lengths_A": [4.185, 4.185, 4.185], "face": "(100)", "cells_in_the_ending": 1, "outer_planes_before_relaxing": "MgO, MgO at 2.1 Å", "on_the_relaxed_bare_face": "each element's outermost atom lies at a depth of 0.0 Å for O and 0.0 Å for Mg", "hse06_gap_eV": 6.69, "r2scan_rvv10_gap_without_spin_orbit_coupling_eV": 5.78, "spin_orbit_coupling_included": false, "bare_ionisation_energy_eV": 6.3, "bare_electron_affinity_eV": -0.39}, "film": {"formula": "Ta2AlC", "space_group": "P6_3/mmc", "lattice_lengths_A": [3.068, 3.068, 13.912], "face": "(0001)", "cells_in_the_ending": 1, "outer_planes_before_relaxing": "Ta, C at 1.3 Å, Ta at 2.5 Å", "on_the_relaxed_bare_face": "each element's outermost atom lies at a depth of 0.0 Å for Ta, 1.3 Å for C and 4.8 Å for Al", "note": "The lattice lengths are the unstrained crystal's, and the bare levels the strained film's.", "bare_work_function_eV": 5.24}, "fit": "8 cells of Ta₂AlC(0001) on 7 of MgO(100), with [11-20] along [011], in 61.3 Å² and 190 atoms; the film is strained by −2.5% and −3.5% in the plane and +2.4% along its normal", "values": {"electron_barrier_eV": 3.04, "hole_barrier_eV": 3.65, "work_of_separation_J_per_m2": 0.89, "shortest_distance_across_A": 2.49, "interface_dipole_eV": 2.59}, "standard_errors": {}, "definitions": {"electron_barrier_eV": "The substrate's conduction edge less the Fermi level.", "hole_barrier_eV": "The Fermi level less the substrate's valence edge.", "work_of_separation_J_per_m2": "The energy to part the interface into two relaxed slabs, with the film still strained.", "shortest_distance_across_A": "The shortest distance between an atom of the substrate and one of the film.", "interface_dipole_eV": "How far joining raises the film's levels against the substrate's, from where a common vacuum level puts them."}, "search": ["the learned potential PET-MAD, with D3's dispersion, relaxed 32 placings of 2 pairs of endings, and has a work of separation of 1.30 J/m² for this one", "MgO ends, before relaxing and in one cell of its face, in MgO, MgO at 2.1 Å", "Ta₂AlC ends, before relaxing and in one cell of its face, in Ta, C at 1.3 Å, Ta at 2.5 Å"], "other_endings": ["in the same DFT with Ta₂AlC ending in Al, Ta at 2.2 Å, which ranks 0.44 J/m² behind: electron barrier 2.55 eV, hole barrier 4.14 eV, dipole +2.12 eV and work of separation 0.52 J/m², with a bare work function of 4.27 eV for Ta₂AlC and Al–O nearest across (its joined cell's furthest atom, of O, moved 0.56 Å)"], "bonding": "shortest distance across 2.49 Å (Ta–O, the film's atom first); contacts within 1.17 times their covalent radii and 0.7 Å of both atoms' shortest: Ta–O 4.9 per nm² at 2.49–2.67 Å, Ta–Mg 19.6 per nm² at 2.98–3.32 Å", "structure": {"cell_A": [[2.959, 0.0, 0.0], [0.0, 20.713, 0.0], [0.0, 0.0, 44.8]], "symbols": "Mg O Mg O Mg O Mg O Mg O Mg O Mg O Mg O Mg O Mg O Mg O Mg O Mg O Mg O Mg O Mg O Mg O Mg O Mg O Mg O Mg O Mg O Mg O Mg O Mg O Mg O Mg O Mg O Mg O Mg O Mg O Mg O Mg O Mg O Mg O Mg O Mg O Mg O Mg O Mg O Mg O Mg O Mg O Mg O Mg O Mg O Mg O Mg O Mg O Mg O Mg O Mg O Mg O Mg O Mg O Mg O Mg O Mg O Mg O Mg O Mg O Mg O Mg O Al Ta C Ta Al Ta C Ta Al Ta C Ta Al Ta C Ta Al Ta C Ta Al Ta C Ta Al Ta C Ta Al Ta C Ta Al Ta C Ta Al Ta C Ta Al Ta C Ta Al Ta C Ta Al Ta C Ta Al Ta C Ta Al Ta C Ta Al Ta C Ta", "substrate_atoms": 126, "positions_from_the_learned_potential_A": [[2.96, 20.71, 6.66], [1.48, 1.48, 6.64], [1.48, 1.48, 8.75], [2.96, 20.71, 8.76], [2.96, 2.96, 10.84], [1.48, 1.48, 10.86], [1.48, 1.48, 12.94], [0.0, 2.96, 12.94], [0.0, 0.0, 15.03], [1.48, 1.48, 15.03], [1.48, 1.48, 17.12], [2.96, 0.0, 17.12], [0.01, 20.71, 19.24], [1.49, 1.49, 19.21], [1.51, 1.49, 21.33], [0.03, 20.71, 21.29], [0.02, 0.0, 23.46], [1.54, 1.51, 23.34], [2.96, 2.96, 6.66], [1.48, 4.44, 6.64], [1.48, 4.44, 8.75], [2.96, 2.96, 8.76], [2.96, 5.92, 10.84], [1.48, 4.44, 10.86], [1.48, 4.44, 12.94], [2.96, 5.92, 12.94], [0.0, 2.96, 15.03], [1.48, 4.44, 15.03], [1.48, 4.44, 17.12], [2.96, 2.96, 17.12], [0.01, 2.97, 19.24], [1.48, 4.45, 19.21], [1.48, 4.47, 21.33], [0.02, 3.01, 21.32], [0.05, 3.01, 23.47], [1.45, 4.56, 23.5], [2.96, 5.92, 6.66], [1.48, 7.4, 6.64], [1.48, 7.4, 8.75], [2.96, 5.92, 8.76], [2.96, 8.88, 10.84], [1.48, 7.4, 10.86], [1.48, 7.4, 12.94], [0.0, 8.88, 12.94], [2.96, 5.92, 15.03], [1.48, 7.4, 15.03], [1.48, 7.4, 17.12], [2.96, 5.92, 17.12], [0.0, 5.92, 19.22], [1.48, 7.41, 19.2], [1.48, 7.42, 21.3], [2.96, 5.94, 21.3], [2.94, 6.0, 23.45], [1.49, 7.48, 23.32], [2.96, 8.88, 6.66], [1.48, 10.36, 6.64], [1.48, 10.36, 8.75], [2.96, 8.88, 8.76], [2.96, 11.84, 10.84], [1.48, 10.36, 10.86], [1.48, 10.36, 12.94], [0.0, 11.84, 12.94], [0.0, 8.88, 15.03], [1.48, 10.36, 15.03], [1.48, 10.36, 17.12], [2.96, 8.88, 17.12], [2.96, 8.88, 19.21], [1.47, 10.36, 19.19], [1.47, 10.36, 21.28], [2.95, 8.92, 21.29], [2.94, 8.92, 23.43], [1.43, 10.36, 23.51], [2.96, 11.84, 6.66], [1.48, 13.32, 6.64], [1.48, 13.32, 8.75], [2.96, 11.84, 8.76], [2.96, 14.8, 10.84], [1.48, 13.32, 10.86], [1.48, 13.32, 12.94], [0.0, 14.8, 12.94], [0.0, 11.84, 15.03], [1.48, 13.32, 15.03], [1.48, 13.32, 17.12], [2.96, 11.84, 17.12], [2.95, 11.83, 19.21], [1.47, 13.31, 19.2], [1.47, 13.3, 21.3], [2.95, 11.8, 21.29], [2.94, 11.8, 23.42], [1.48, 13.24, 23.32], [2.96, 14.8, 6.66], [1.48, 16.27, 6.64], [1.48, 16.27, 8.75], [2.96, 14.79, 8.76], [2.96, 17.75, 10.84], [1.48, 16.27, 10.86], [1.48, 16.27, 12.94], [0.0, 17.75, 12.94], [0.0, 14.8, 15.03], [1.48, 16.27, 15.03], [1.48, 16.27, 17.12], [2.96, 14.8, 17.12], [2.96, 14.79, 19.22], [1.48, 16.26, 19.21], [1.47, 16.24, 21.33], [2.95, 14.78, 21.3], [2.92, 14.71, 23.46], [1.44, 16.15, 23.53], [2.96, 17.75, 6.66], [1.48, 19.23, 6.64], [1.48, 19.23, 8.75], [2.96, 17.75, 8.76], [2.96, 20.71, 10.84], [1.48, 19.23, 10.86], [1.48, 19.23, 12.94], [0.0, 20.71, 12.94], [0.0, 17.75, 15.03], [1.48, 19.23, 15.03], [1.48, 19.23, 17.12], [2.96, 17.75, 17.12], [0.0, 17.75, 19.24], [1.49, 19.22, 19.22], [1.5, 19.22, 21.33], [0.01, 17.7, 21.33], [0.02, 17.69, 23.48], [1.53, 19.2, 23.36], [2.77, 4.32, 38.16], [1.29, 5.18, 35.91], [2.77, 6.05, 34.62], [2.77, 4.32, 33.32], [1.29, 5.19, 31.06], [2.77, 4.37, 28.81], [2.79, 5.98, 27.41], [1.33, 5.01, 26.06], [1.29, 1.73, 38.16], [2.77, 2.59, 35.91], [1.29, 3.46, 34.62], [1.29, 1.74, 33.32], [2.77, 2.61, 31.06], [1.29, 1.76, 28.93], [1.28, 3.44, 27.57], [2.75, 2.48, 26.42], [2.77, 19.85, 38.16], [1.29, 0.0, 35.91], [2.77, 0.87, 34.62], [2.77, 19.86, 33.32], [1.29, 0.02, 31.06], [2.77, 19.85, 28.95], [2.77, 0.84, 27.72], [1.29, 0.02, 26.4], [1.29, 17.26, 38.16], [2.77, 18.13, 35.91], [1.29, 18.99, 34.62], [1.29, 17.27, 33.32], [2.77, 18.14, 31.06], [1.3, 17.23, 28.84], [1.28, 19.02, 27.69], [2.76, 18.25, 26.41], [2.77, 14.67, 38.16], [1.29, 15.54, 35.91], [2.77, 16.4, 34.62], [2.77, 14.68, 33.32], [1.29, 15.55, 31.06], [2.79, 14.67, 28.73], [2.79, 16.43, 27.48], [1.34, 15.75, 26.03], [1.29, 12.08, 38.16], [2.77, 12.95, 35.91], [1.29, 13.81, 34.62], [1.29, 12.09, 33.32], [2.77, 12.96, 31.06], [1.31, 12.08, 28.69], [1.31, 13.88, 27.37], [2.78, 13.04, 26.16], [2.77, 9.49, 38.16], [1.29, 10.36, 35.91], [2.77, 11.22, 34.62], [2.77, 9.5, 33.32], [1.29, 10.37, 31.06], [2.79, 9.51, 28.65], [2.8, 11.24, 27.32], [1.34, 10.38, 25.93], [1.29, 6.91, 38.16], [2.77, 7.77, 35.91], [1.29, 8.64, 34.62], [1.29, 6.91, 33.32], [2.77, 7.78, 31.06], [1.3, 6.92, 28.72], [1.3, 8.63, 27.32], [2.77, 7.66, 26.15]], "relaxed_positions_A": [[2.96, 20.71, 6.66], [1.48, 1.48, 6.64], [1.48, 1.48, 8.75], [2.96, 20.71, 8.76], [2.96, 2.96, 10.84], [1.48, 1.48, 10.86], [1.48, 1.48, 12.94], [0.0, 2.96, 12.94], [0.0, 0.0, 15.03], [1.48, 1.48, 15.03], [1.48, 1.48, 17.12], [2.96, 0.0, 17.12], [0.0, 20.71, 19.24], [1.48, 1.49, 19.22], [1.48, 1.49, 21.33], [0.0, 20.71, 21.31], [-0.01, 0.02, 23.46], [1.49, 1.52, 23.36], [2.96, 2.96, 6.66], [1.48, 4.44, 6.64], [1.48, 4.44, 8.75], [2.96, 2.96, 8.76], [2.96, 5.92, 10.84], [1.48, 4.44, 10.86], [1.48, 4.44, 12.94], [2.96, 5.92, 12.94], [0.0, 2.96, 15.03], [1.48, 4.44, 15.03], [1.48, 4.44, 17.12], [2.96, 2.96, 17.12], [-0.0, 2.97, 19.23], [1.48, 4.46, 19.22], [1.48, 4.47, 21.33], [-0.0, 3.01, 21.32], [0.01, 3.01, 23.42], [1.45, 4.55, 23.47], [2.96, 5.92, 6.66], [1.48, 7.4, 6.64], [1.48, 7.4, 8.75], [2.96, 5.92, 8.76], [2.96, 8.88, 10.84], [1.48, 7.4, 10.86], [1.48, 7.4, 12.94], [0.0, 8.88, 12.94], [2.96, 5.92, 15.03], [1.48, 7.4, 15.03], [1.48, 7.4, 17.12], [2.96, 5.92, 17.12], [-0.0, 5.92, 19.22], [1.48, 7.41, 19.23], [1.48, 7.42, 21.32], [2.96, 5.96, 21.33], [2.94, 5.97, 23.45], [1.5, 7.48, 23.45], [2.96, 8.88, 6.66], [1.48, 10.36, 6.64], [1.48, 10.36, 8.75], [2.96, 8.88, 8.76], [2.96, 11.84, 10.84], [1.48, 10.36, 10.86], [1.48, 10.36, 12.94], [0.0, 11.84, 12.94], [0.0, 8.88, 15.03], [1.48, 10.36, 15.03], [1.48, 10.36, 17.12], [2.96, 8.88, 17.12], [2.96, 8.88, 19.22], [1.48, 10.36, 19.22], [1.47, 10.36, 21.3], [2.96, 8.91, 21.33], [2.96, 8.92, 23.43], [1.45, 10.36, 23.51], [2.96, 11.84, 6.66], [1.48, 13.32, 6.64], [1.48, 13.32, 8.75], [2.96, 11.84, 8.76], [2.96, 14.8, 10.84], [1.48, 13.32, 10.86], [1.48, 13.32, 12.94], [0.0, 14.8, 12.94], [0.0, 11.84, 15.03], [1.48, 13.32, 15.03], [1.48, 13.32, 17.12], [2.96, 11.84, 17.12], [2.96, 11.83, 19.21], [1.48, 13.3, 19.23], [1.48, 13.29, 21.32], [2.95, 11.81, 21.33], [2.95, 11.79, 23.44], [1.49, 13.25, 23.43], [2.96, 14.8, 6.66], [1.48, 16.27, 6.64], [1.48, 16.27, 8.75], [2.96, 14.79, 8.76], [2.96, 17.75, 10.84], [1.48, 16.27, 10.86], [1.48, 16.27, 12.94], [0.0, 17.75, 12.94], [0.0, 14.8, 15.03], [1.48, 16.27, 15.03], [1.48, 16.27, 17.12], [2.96, 14.8, 17.12], [2.96, 14.79, 19.23], [1.48, 16.26, 19.23], [1.47, 16.25, 21.34], [2.95, 14.76, 21.34], [2.94, 14.72, 23.43], [1.44, 16.14, 23.54], [2.96, 17.75, 6.66], [1.48, 19.23, 6.64], [1.48, 19.23, 8.75], [2.96, 17.75, 8.76], [2.96, 20.71, 10.84], [1.48, 19.23, 10.86], [1.48, 19.23, 12.94], [0.0, 20.71, 12.94], [0.0, 17.75, 15.03], [1.48, 19.23, 15.03], [1.48, 19.23, 17.12], [2.96, 17.75, 17.12], [-0.0, 17.75, 19.24], [1.48, 19.22, 19.23], [1.48, 19.23, 21.35], [-0.0, 17.69, 21.36], [0.01, 17.72, 23.47], [1.49, 19.21, 23.39], [2.82, 4.29, 38.14], [1.34, 5.15, 35.89], [2.82, 6.02, 34.6], [2.82, 4.3, 33.3], [1.34, 5.17, 31.04], [2.82, 4.32, 28.8], [2.82, 5.96, 27.41], [1.35, 5.05, 26.09], [1.34, 1.7, 38.14], [2.82, 2.56, 35.89], [1.34, 3.43, 34.6], [1.34, 1.71, 33.3], [2.82, 2.58, 31.04], [1.34, 1.72, 28.89], [1.33, 3.42, 27.55], [2.81, 2.5, 26.39], [2.82, 19.82, 38.14], [1.34, -0.03, 35.89], [2.82, 0.84, 34.6], [2.82, 19.83, 33.3], [1.34, -0.01, 31.04], [2.82, 19.83, 28.9], [2.82, 0.82, 27.65], [1.35, -0.0, 26.37], [1.34, 17.24, 38.14], [2.82, 18.1, 35.89], [1.34, 18.97, 34.6], [1.34, 17.24, 33.3], [2.82, 18.11, 31.04], [1.34, 17.19, 28.8], [1.34, 18.99, 27.64], [2.82, 18.19, 26.4], [2.82, 14.65, 38.14], [1.34, 15.51, 35.89], [2.82, 16.38, 34.6], [2.82, 14.66, 33.3], [1.34, 15.53, 31.04], [2.82, 14.63, 28.71], [2.83, 16.38, 27.46], [1.37, 15.74, 25.99], [1.34, 12.06, 38.14], [2.82, 12.92, 35.89], [1.34, 13.79, 34.6], [1.34, 12.07, 33.3], [2.82, 12.94, 31.04], [1.34, 12.04, 28.67], [1.33, 13.85, 27.37], [2.8, 13.02, 26.16], [2.82, 9.47, 38.14], [1.34, 10.33, 35.89], [2.82, 11.2, 34.6], [2.82, 9.48, 33.3], [1.34, 10.35, 31.04], [2.81, 9.46, 28.64], [2.82, 11.2, 27.34], [1.36, 10.39, 26.0], [1.34, 6.88, 38.14], [2.82, 7.74, 35.89], [1.34, 8.61, 34.6], [1.34, 6.89, 33.3], [2.82, 7.76, 31.04], [1.34, 6.88, 28.7], [1.33, 8.6, 27.32], [2.8, 7.65, 26.14]], "largest_force_eV_per_A": 0.073}, "run_times": ["structure search with the learned potential PET-MAD and D3 (190 atoms): 342 s on 16 vCPUs (AMD EPYC).", "r²SCAN+rVV10 potentials and edges of a bulk crystal in our DFT code (2 atoms): 6 s on 16 vCPUs (Intel Xeon).", "HSE06 band edges of a bulk crystal in our DFT code (2 atoms): 4 s on 16 vCPUs (AMD EPYC).", "r²SCAN+rVV10 relaxation of a slab in our DFT code, 5 runs (64 to 190 atoms): 55 to 1,398 s each on 16 vCPUs (AMD EPYC).", "r²SCAN+rVV10 single point of a slab in our DFT code, 5 runs (64 to 190 atoms): 72 to 451 s each on 16 vCPUs (AMD EPYC)."]}